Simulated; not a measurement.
{"formula": "GdTc3O12", "space_group": "R3c", "property": "orbital make-up of the electronic states", "method": {"name": "r²SCAN, with Löwdin's projections of the states", "program": "our DFT code", "known_error": "In our tests on 61 crystals, our DFT code and VASP agreed within 0.05 eV on a centre and 1 point on a share nine times in ten, but another choice of orbitals often changes a share by 10 to 60% of itself, and typically moves a centre by 0.1 eV, or by 0.3 for an early metal's d and 0.7 for a metal's p."}, "notes": ["Our DFT code projects the states on free atoms' orbitals, made orthogonal by Löwdin's method, and our own script averages over energy, so counts and shares are approximate.", "A shell's centre is the mean energy of the middle 80% of its filled states, over all its element's atoms, and its marks are the means around their 10% and 90% points. Its count includes its share of the bonds, so a formally empty shell has one too.", "What a shell has below the lowest energy that is counted, as in the 2s bands of N, O and F, is left out, so its count can be short.", "r²SCAN puts Gd's filled 4f states about 3 eV too high, and its empty ones too low.", "Energies are from the valence-band top, and states are counted down to −12 eV. A shell may have gaps between its marks, so its centre is a mean and needn't be a level. Weight in a distant band can pull a mark far out, and the centre too.", "The shares of the highest filled and the lowest empty state are means over any states that are degenerate with them. Those within 0.3 eV can differ, since a flatter band nearby can outweigh that state.", "The rest of the states lies in shells that aren't named, such as most elements' outer s, or in no orbital, as between the atoms. Most metals' empty p shells aren't projected on, so their neighbours' counts and shares take in part of that weight.", "The d shell of Gd is wide enough to take in part of the neighbours' states, so its weight in the filled states can be too high.", "These states are calculated without spin–orbit coupling, which would split Gd 4f.", "The remaining notes are on the crystal's structure and ground state.", "The gap in r²SCAN is typically 20 to 30% too narrow, by our tests.", "r²SCAN can choose the wrong magnetic order, or give one to a crystal that really has none."], "caution": "The crystal's structure or ground state is in some doubt; see the notes after the results.", "values": {"filled_shells": {"Gd 5d": {"electrons_per_atom": 1.0, "centre_eV": -2.51, "lower_mark_eV": -4.6, "upper_mark_eV": -0.7}, "Gd 4f": {"electrons_per_atom": 7.1, "centre_eV": -1.89, "lower_mark_eV": -2.3, "upper_mark_eV": -1.3}, "Tc 4d": {"electrons_per_atom": 4.2, "centre_eV": -3.95, "lower_mark_eV": -4.5, "upper_mark_eV": -3.5}, "O 2p": {"electrons_per_atom": 4.6, "centre_eV": -1.6, "lower_mark_eV": -4.2, "upper_mark_eV": -0.1}}, "shares_within_0.3_eV_of_the_valence_band_top_percent": {"O 2p": 98, "Gd 4f": 1, "the rest": 1}, "shares_within_0.3_eV_of_the_conduction_band_bottom_percent": {"Tc 4d": 47, "O 2p": 44, "Gd 5d": 6, "Gd 4f": 1, "the rest": 2}, "shares_of_the_highest_filled_state_percent": {"O 2p": 98, "the rest": 1}, "shares_of_the_lowest_empty_state_percent": {"Tc 4d": 46, "O 2p": 39, "Gd 5d": 13, "the rest": 2}, "other_spins_edge_below_the_valence_band_top_eV": 0.01, "other_spins_edge_above_the_conduction_band_bottom_eV": 0.06, "top_and_bottom_have_opposite_spins": false}, "structure": {"cell": {"a": 10.598, "c": 21.34}, "sites": [["Gd", "6a", 0, 0, 0], ["Tc", "18b", 0.0419, 0.2663, 0.1402], ["O", "18b", 0.0067, 0.1665, 0.071], ["O", "18b", 0.1215, 0.2071, 0.1914], ["O", "18b", 0.0886, 0.3094, 0.8387], ["O", "18b", 0.1607, 0.4516, 0.1251]], "relaxed_in": "r²SCAN", "starting_structure": "a guess, made by putting other elements into another crystal's structure, and relaxing or resizing it with learned potentials"}, "ground_state": {"method": "r²SCAN", "program": "our DFT code", "energy_above_hull_meV_per_atom": 0, "magnetic_order": "ferromagnetic", "kind_of_order_is_decided_in_this_method": false}, "notes_on_the_results": {"notes": ["The remaining notes are on the crystal's structure and ground state.", "The crystal's relaxation moved far from the starting structure.", "The magnetic order is undecided, since the lowest states are too close to rank with confidence. The spins lie 7.1 Å or more apart and hardly couple, so they would be paramagnetic at all but the lowest temperatures."]}, "run_times": {"this_property": ["Our DFT code, r²SCAN single point with density of states (32 atoms, 3×3×3 k-mesh, 7×7×7 k-mesh for the density of states, spin-polarised): 5.8 min on 16 vCPUs (Intel Xeon)."]}}